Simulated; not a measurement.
{"formula": "ScTa6Sn6", "space_group": "P6/mmm", "property": "orbital make-up of the electronic states", "method": {"name": "r²SCAN, with Löwdin's projections of the states", "program": "our DFT code", "known_error": "In our tests on 61 crystals, our DFT code and VASP agreed within 0.05 eV on a centre and 1 point on a share nine times in ten, but another choice of orbitals often changes a share by 10 to 60% of itself, and typically moves a centre by 0.1 eV, or by 0.3 for an early metal's d and 0.7 for a metal's p."}, "notes": ["Our DFT code projects the states on free atoms' orbitals, made orthogonal by Löwdin's method, and our own script averages over energy, so counts and shares are approximate.", "A shell's centre is the mean energy of the middle 80% of its filled states, over all its element's atoms, and its marks are the means around their 10% and 90% points. Its count includes its share of the bonds, so a formally empty shell has one too.", "Energies are from the Fermi level, and states are counted down to −17 eV. A shell may have gaps between its marks, so its centre is a mean and needn't be a level. Weight in a distant band can pull a mark far out, and the centre too.", "Densities of states are of both spins, and are converged to about 5%, except beside narrow peaks and in dips. Those at the Fermi level are averaged over about 0.1 eV, so beside a steep edge they take in its tail.", "The rest of the states lies in shells that aren't named, such as most elements' outer s, or in no orbital, as between the atoms. Most metals' empty p shells aren't projected on, so their neighbours' counts and shares take in part of that weight.", "The d shell of Sc is wide enough to take in part of the neighbours' states, so its weight in the filled states and at the Fermi level can be too high.", "These states are calculated without spin–orbit coupling, which would split Sn 5p and Ta 5d."], "structure": {"cell": {"a": 5.726, "c": 9.583}, "sites": [["Sc", "1a", 0, 0, 0], ["Ta", "6i", 0.5, 0, 0.2486], ["Sn", "2c", "1/3", "2/3", 0], ["Sn", "2d", "1/3", "2/3", 0.5], ["Sn", "2e", 0, 0, 0.3171]], "relaxed_in": "r²SCAN", "starting_structure": "a guess, made by putting other elements into another crystal's structure, and relaxing or resizing it with learned potentials"}, "values": {"filled_shells": {"Sc 3d": {"electrons_per_atom": 1.9, "centre_eV": -1.55, "lower_mark_eV": -5.4, "upper_mark_eV": -0.4}, "Ta 5d": {"electrons_per_atom": 4.1, "centre_eV": -2.33, "lower_mark_eV": -5.6, "upper_mark_eV": -0.7}, "Sn 5s": {"electrons_per_atom": 1.3, "centre_eV": -8.03, "lower_mark_eV": -9.9, "upper_mark_eV": -4.2}, "Sn 5p": {"electrons_per_atom": 2.8, "centre_eV": -3.19, "lower_mark_eV": -6.5, "upper_mark_eV": -1.1}}, "states_at_the_fermi_level_per_eV_per_atom": 0.16, "mean_states_per_eV_per_atom_in_ranges_from_the_fermi_level": {"−1.5 to 0 eV": 0.64, "−0.3 to 0 eV": 0.26, "0 to 0.3 eV": 0.22, "0 to 1.5 eV": 0.54}, "shares_at_the_fermi_level_percent": {"Ta 5d": 67, "Sn 5p": 17, "Sc 3d": 9, "Sn 5s": 3, "the rest": 5}, "states_at_the_fermi_level_per_eV_per_atom_of_its_element": {"Sc 3d": 0.18, "Ta 5d": 0.23, "Sn 5s": 0.009, "Sn 5p": 0.06}}, "ground_state": {"method": "r²SCAN", "program": "our DFT code", "energy_above_hull_meV_per_atom": 0, "magnetic_order": "none"}, "notes_on_the_results": {"notes": ["Within 1.5 eV of the Fermi level the density of states, per eV and atom and averaged over about 0.1 eV, is highest (1.09) at −1.35 eV. Within 1.5 eV of the Fermi level it is lowest (0.16) at the Fermi level."]}, "run_times": {"this_property": ["Our DFT code, r²SCAN single point with density of states (13 atoms, 196 k-points, 1,183-point k-mesh for the density of states): 20 s on 16 vCPUs (AMD EPYC)."]}}